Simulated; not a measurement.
{"series": "Wet etching of Ti(OH)₃–OTi(OH)₃ by HF", "what_changes": "the number of explicit waters", "about": "These values are gathered from the members' own records, and the series may have further members that aren't given here. A pair of members is compared in the methods that have both. The methods disagree on it if two put it in opposite orders, each by more than any stated margin, and it's otherwise too close to tell if one is within that margin. Signs are counted likewise. A percentage is null where the mean size is within the margin. Agreement between methods doesn't show that they're right.", "quantities": [{"quantity": "the free-energy barrier at 25 °C, in kJ/mol, as the largest rise from the separate reactants, their complex or an intermediate", "methods_and_checks": ["Each cluster is a free molecule, whose name gives the bond that breaks after a dash, or as atoms 1 and 2 of its SMILES, and one step's rate isn't a film's etch rate. The functionals' values are def2-TZVPD single points by PySCF 2.15.1, in SMD water unless another continuum is named, on B3LYP-D4's structures, which a learned potential proposed, and with B3LYP-D4's vibrations. Any CCSD(T) is Psi4 1.11's DLPNO, with MP2's correction to the basis limit and ωB97M-V's solvation. The separate reactants are the cluster alone, and the etchant with its waters, each at 1 mol/L but for water, which is pure. Every method's barrier is along the path whose top is the lowest found by ωB97M-V, though it may start from a minimum beside that path, and every method's highest free energy is on that same path, which needn't be the lowest by the other methods. These calculations missed their check against measurements. ωB97M-V's barriers are 13 kJ/mol (17%) off on average for molecules in water, and order 49 of 53 clearly different pairs rightly, but its differences are about as far off as the measured ones are large. Against films' etch rates it's 27 kJ/mol (30%) off for Si, Ge and their compounds, and 44 (54%) too low for metals' oxides. It orders only 24 of 35 clear pairs of films rightly, and wrongly makes nitride faster than silica in dilute HF, and Ge slower than Si in H₂O₂.", "A metal starts with at most four neighbours here, fewer than it has in many solids, and so may react far more easily than its film. Its levels include its uptake of water, which is taken to be fast, so they aren't like for like with a nonmetal's. It can take up only the case's own few waters, which it shares with any second metal, so it may still have too few."], "members": [{"member": "no further water molecules", "note": "Binding first.", "ωB97M-V": 70.4, "PBE0-D3(BJ)": 60.8, "r²SCAN-D4": 63.9, "LC-ωPBE-D3(BJ)": 62.4, "ωB97M-V in C-PCM": 85.8}, {"member": "1 further water molecule", "note": "Binding first.", "ωB97M-V": 59.4, "LC-ωPBE-D3(BJ)": 49.0, "ωB97M-V in C-PCM": 73.0}, {"member": "2 further water molecules", "note": "Binding first.", "ωB97M-V": 52.9, "PBE0-D3(BJ)": 57.7, "r²SCAN-D4": 57.1, "LC-ωPBE-D3(BJ)": 46.1, "ωB97M-V in C-PCM": 61.8}, {"member": "3 further water molecules", "note": "Binding first.", "ωB97M-V": 44.5, "PBE0-D3(BJ)": 53.2, "r²SCAN-D4": 54.6, "LC-ωPBE-D3(BJ)": 37.3, "ωB97M-V in C-PCM": 54.6}, {"member": "4 further water molecules", "note": "Binding first.", "ωB97M-V": 41.9, "PBE0-D3(BJ)": 42.3, "r²SCAN-D4": 48.9, "LC-ωPBE-D3(BJ)": 32.6, "ωB97M-V in C-PCM": 51.9}, {"member": "6 further water molecules", "note": "Binding first.", "ωB97M-V": 38.6, "PBE0-D3(BJ)": 45.7, "r²SCAN-D4": 46.1, "LC-ωPBE-D3(BJ)": 29.6, "ωB97M-V in C-PCM": 57.5}]}, {"quantity": "the path's highest free energy above the separate reactants at 25 °C, in kJ/mol", "methods_and_checks": ["Each cluster is a free molecule, whose name gives the bond that breaks after a dash, or as atoms 1 and 2 of its SMILES, and one step's rate isn't a film's etch rate. The functionals' values are def2-TZVPD single points by PySCF 2.15.1, in SMD water unless another continuum is named, on B3LYP-D4's structures, which a learned potential proposed, and with B3LYP-D4's vibrations. Any CCSD(T) is Psi4 1.11's DLPNO, with MP2's correction to the basis limit and ωB97M-V's solvation. The separate reactants are the cluster alone, and the etchant with its waters, each at 1 mol/L but for water, which is pure. Every method's barrier is along the path whose top is the lowest found by ωB97M-V, though it may start from a minimum beside that path, and every method's highest free energy is on that same path, which needn't be the lowest by the other methods. These calculations missed their check against measurements. ωB97M-V's barriers are 13 kJ/mol (17%) off on average for molecules in water, and order 49 of 53 clearly different pairs rightly, but its differences are about as far off as the measured ones are large. Against films' etch rates it's 27 kJ/mol (30%) off for Si, Ge and their compounds, and 44 (54%) too low for metals' oxides. It orders only 24 of 35 clear pairs of films rightly, and wrongly makes nitride faster than silica in dilute HF, and Ge slower than Si in H₂O₂.", "A metal starts with at most four neighbours here, fewer than it has in many solids, and so may react far more easily than its film. Its levels include its uptake of water, which is taken to be fast, so they aren't like for like with a nonmetal's. It can take up only the case's own few waters, which it shares with any second metal, so it may still have too few."], "members": [{"member": "no further water molecules", "ωB97M-V": 23.9, "PBE0-D3(BJ)": 18.6, "r²SCAN-D4": 12.4, "LC-ωPBE-D3(BJ)": 17.6, "ωB97M-V in C-PCM": 38.7}, {"member": "1 further water molecule", "ωB97M-V": 24.0, "LC-ωPBE-D3(BJ)": 20.8, "ωB97M-V in C-PCM": 32.4}, {"member": "2 further water molecules", "ωB97M-V": 17.1, "PBE0-D3(BJ)": 33.6, "r²SCAN-D4": 19.7, "LC-ωPBE-D3(BJ)": 24.4, "ωB97M-V in C-PCM": 21.2}, {"member": "3 further water molecules", "ωB97M-V": 6.5, "PBE0-D3(BJ)": 27.2, "r²SCAN-D4": 10.1, "LC-ωPBE-D3(BJ)": 12.5, "ωB97M-V in C-PCM": 0.2}, {"member": "4 further water molecules", "ωB97M-V": 6.2, "PBE0-D3(BJ)": 26.7, "r²SCAN-D4": 2.2, "LC-ωPBE-D3(BJ)": 15.8, "ωB97M-V in C-PCM": 5.7}, {"member": "6 further water molecules", "ωB97M-V": 4.1, "PBE0-D3(BJ)": 26.0, "r²SCAN-D4": 1.7, "LC-ωPBE-D3(BJ)": 15.4, "ωB97M-V in C-PCM": 5.2}]}]}